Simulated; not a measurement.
{"formula": "SnTaTe2", "space_group": "P6_3/mmc", "property": "orbital make-up of the electronic states", "method": {"name": "r²SCAN+rVV10, with Löwdin's projections of the states", "program": "our DFT code", "known_error": "In our tests on 61 crystals, our DFT code and VASP agreed within 0.05 eV on a centre and 1 point on a share nine times in ten, but another choice of orbitals often changes a share by 10 to 60% of itself, and typically moves a centre by 0.1 eV, or by 0.3 for an early metal's d and 0.7 for a metal's p."}, "notes": ["Our DFT code projects the states on free atoms' orbitals, made orthogonal by Löwdin's method, and our own script averages over energy, so counts and shares are approximate.", "A shell's centre is the mean energy of the middle 80% of its filled states, over all its element's atoms, and its marks are the means around their 10% and 90% points. Its count includes its share of the bonds, so a formally empty shell has one too.", "Energies are from the Fermi level, and states are counted down to −17 eV. A shell may have gaps between its marks, so its centre is a mean and needn't be a level. Weight in a distant band can pull a mark far out, and the centre too.", "Densities of states are of both spins, and are converged to about 5%, except beside narrow peaks and in dips. Those at the Fermi level are averaged over about 0.1 eV, so beside a steep edge they take in its tail.", "The rest of the states lies in shells that aren't named, such as most elements' outer s, or in no orbital, as between the atoms. Most metals' empty p shells aren't projected on, so their neighbours' counts and shares take in part of that weight.", "These states are calculated without spin–orbit coupling, which would split Sn 5p, Ta 5d and Te 5p."], "values": {"filled_shells": {"Sn 5s": {"electrons_per_atom": 1.8, "centre_eV": -6.53, "lower_mark_eV": -8.6, "upper_mark_eV": -2.1}, "Sn 5p": {"electrons_per_atom": 2.2, "centre_eV": -2.61, "lower_mark_eV": null, "upper_mark_eV": -0.5}, "Ta 5d": {"electrons_per_atom": 4.2, "centre_eV": -2.38, "lower_mark_eV": -7.2, "upper_mark_eV": -0.3}, "Te 5s": {"electrons_per_atom": 1.7, "centre_eV": -11.73, "lower_mark_eV": -12.7, "upper_mark_eV": -8.0}, "Te 5p": {"electrons_per_atom": 4.2, "centre_eV": -3.36, "lower_mark_eV": -5.8, "upper_mark_eV": -1.2}}, "states_at_the_fermi_level_per_eV_per_atom": 0.47, "mean_states_per_eV_per_atom_in_ranges_from_the_fermi_level": {"−1.5 to 0 eV": 0.63, "−0.3 to 0 eV": 0.6, "0 to 0.3 eV": 0.25, "0 to 1.5 eV": 0.27}, "shares_at_the_fermi_level_percent": {"Ta 5d": 53, "Sn 5p": 21, "Te 5p": 16, "Sn 5s": 4, "Te 5s": 1, "the rest": 5}, "states_at_the_fermi_level_per_eV_per_atom_of_its_element": {"Sn 5s": 0.081, "Sn 5p": 0.38, "Ta 5d": 0.99, "Te 5s": 0.009, "Te 5p": 0.15}}, "structure": {"cell": {"a": 3.612, "c": 19.801}, "sites": [["Sn", "2a", 0, 0, 0], ["Ta", "2c", "1/3", "2/3", 0.25], ["Te", "4e", 0, 0, 0.1582]], "relaxed_in": "r²SCAN+rVV10", "starting_structure": "a guess, made by putting other elements into another crystal's structure, and relaxing or resizing it with learned potentials"}, "ground_state": {"method": "r²SCAN+rVV10", "program": "our DFT code", "energy_above_hull_meV_per_atom": 110, "magnetic_order": "none"}, "notes_on_the_results": {"notes": ["Part of Sn 5p lies far down, among the s bands, which pull its lower mark down to −7.6 eV, so that isn't given as a value.", "Within 1.5 eV of the Fermi level the density of states, per eV and atom and averaged over about 0.1 eV, is highest (1.04) at the lower end of that range. Within 1.5 eV of the Fermi level it is lowest (0.17) at +0.70 eV."]}, "run_times": {"this_property": ["Our DFT code, r²SCAN+rVV10 single point with density of states (8 atoms, 363 k-points, 1,764-point k-mesh for the density of states): 22 s on 16 vCPUs (Intel Xeon)."]}}